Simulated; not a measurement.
{"property": "nucleation of a metal on a surface: a small cluster, flat against heaped", "metal": "Nb", "atoms": 3, "substrate": "Al(111)", "series": ["Nb clusters on Al(111), by the number of atoms", "Clusters of 3 atoms on Al(111), by the metal", "Clusters of 3 Nb atoms, by the substrate"], "slab": "The slab was cut from the bulk crystal, and its lowest 32 atoms are held. Its cell has 64 atoms.", "method": "Plane-wave PAW DFT in our DFT code, with a dipole correction, a 3×3 k-mesh and 0.15 eV of Gaussian smearing, from which the energies are extrapolated to none. r²SCAN+rVV10 (cutoff 450 eV) chose the structures. RPBE (420 eV) and PBEsol (420 eV) relaxed those again wherever they give a value, with no wider search. Each of these has its own lattice constant. In our DFT code each final energy had a search for lower electronic states with collinear spins, which doesn't try every magnetic order. There is no spin–orbit, zero-point or thermal term, and no vibrations were calculated. The free atom is in each method's lowest state, which needn't be the real atom's.", "search": "The learned potentials PET-MAD-S v1.6.0 and PET-OMat-S v1.0.0 (with D3) relaxed 200 random, grown and altered starts, and any that split or came within 4.3 Å of its periodic image was dropped. r²SCAN+rVV10 at 450 eV on a 2×2 k-mesh shifted off Γ began to relax 2 of their low structures, and went on with 1, of which 1 had the full settings. A potential also chose some of the relaxations' steps, but every structure here ends on DFT's own forces (at most 0.06 eV/Å, or 0.08 in the other relaxed methods).", "definitions": "A cluster is heaped if an atom sits on top of others, or stands over 1.2 Å above one and clearly further from the slab, so an upright one counts. Any other is called flat, and can be tilted, puckered or even three-dimensional. Either may be a saddle. One under which a bond of the slab has parted counts apart, as reacted. Reactions, alloying and defects weren't searched for. But for their difference, the energies are of the lower of flat and heaped, and a positive binding is a gain.", "known_errors": "This method missed our own marks against measurements. In r²SCAN+rVV10, dimers' binding on metals had a median error of 47% (0.09 eV; always guessing the measured median gives 34%), too strong in 6 of 14, with the right sign in 10 of 11 changes over 0.1 eV. Lone atoms' binding, nearly all on metals, had a median error of 26% (0.53 eV; always guessing the measured median gives 15%), too strong in 21 of 26, with the right sign in 48 of 62 changes over 0.1 eV. Whether the flat cluster of six is the lower gave the observed wetting in 50 of 59 pairs, and wrongly said 'wets' in 9 and 'does not wet' in 0, while guessing that metals alone are wetted gets 50. No nitride, silica or passivated face was among these. A search of twice the effort from another seed, on 25 random pairs of this sort, ended over 0.1 eV lower for 8 of 129 structures and as much higher for 1 (by at most 1.2 eV, or 11% of that one's binding against free atoms). It found 6 forms that the first hadn't, and missed 3. With a denser mesh (and a metal one layer thicker) or a wider sheet, the binding per atom of 12 clusters of four against free atoms moved by at most 0.09 eV (2%). Heaped less flat moved by at most 0.11 eV (10% of its mean size), but for one case whose new search missed the lowest heap, by 2.0 eV.", "doubts": ["Some of these results are doubtful; see the notes after them."], "energies_eV": {"binding per atom, against lone adatoms": {"r²SCAN+rVV10": 1.41, "RPBE": 1.39, "PBEsol": 1.53}, "binding of the last atom, against a lone adatom": {"r²SCAN+rVV10": 2.13, "PBEsol": 2.18}, "energy per atom over the bulk metal": {"r²SCAN+rVV10": 1.7, "RPBE": 1.4, "PBEsol": 1.65}, "binding per atom, against free atoms": {"r²SCAN+rVV10": 5.06, "RPBE": 4.98, "PBEsol": 6.05}}, "agreement_on_the_sign": {"binding per atom, against lone adatoms": "all 3 methods agree"}, "forms_not_found": {"heaped": "The potentials' search gave no heaped structure, so DFT tried none."}, "structures_in_r²SCAN+rVV10": {"surface_cell_ang": [[11.28, 0.0], [5.64, 9.77]], "flat": {"shape": "planar", "raised_atoms": 0, "distances_between_neighbours_ang": [2.53, 2.53, 2.53], "each_atom's_nearest_in_the_slab_ang": ["Al 2.66, Al 2.71, Al 2.83, Al 2.86", "Al 2.66, Al 2.71, Al 2.83, Al 2.86", "Al 2.66, Al 2.71, Al 2.83, Al 2.86"], "heights_over_the_clean_slab's_highest_atom_but_H_ang": [2.05, 2.05, 2.05], "largest_move_of_a_slab_atom_but_H_ang": 0.55, "atoms'_Hirshfeld_moments_muB": [0.0, 0.0, 0.0], "moment_of_the_cell_muB": 0.0, "work_function_eV": 3.61, "binding_within_the_cluster_lifted_off_and_frozen_eV": 6.55, "binding_of_that_frozen_cluster_to_the_slab_eV": 8.63, "distance_to_its_periodic_image_ang": 9.1, "atoms_from_its_middle_ang": ["Nb 1.46 0.03 0.00", "Nb -0.75 1.25 0.00", "Nb -0.71 -1.28 0.00"], "nearest_slab_atoms_ang": ["Al 2.90 0.01 -2.24", "Al -1.45 -2.51 -2.24", "Al -1.46 2.51 -2.24", "Al 0.00 0.00 -2.29", "Al 1.41 -2.40 -1.51", "Al -2.79 -0.02 -1.50", "Al 1.38 2.42 -1.50"]}}, "lone_adatom": {"binding_against_the_free_atom_eV": {"r²SCAN+rVV10": 3.65, "RPBE": 3.6, "PBEsol": 4.52}, "in_r²SCAN+rVV10": {"each_atom's_nearest_in_the_slab_ang": ["Al 2.56, Al 2.57, Al 2.76, Al 2.90"], "heights_over_the_clean_slab's_highest_atom_but_H_ang": [1.86], "largest_move_of_a_slab_atom_but_H_ang": 0.32, "atoms'_Hirshfeld_moments_muB": [2.3], "moment_of_the_cell_muB": 2.4, "work_function_eV": 3.62}}, "free_atom's_unpaired_electrons": {"r²SCAN+rVV10": 5.0, "RPBE": 5.0, "PBEsol": 5.0, "r²SCAN+rVV10 in VASP": 5.0}, "bulk_metal_cohesive_energy_eV": {"r²SCAN+rVV10": 6.76, "RPBE": 6.39, "PBEsol": 7.7}, "clean_slab_in_r²SCAN+rVV10": {"work_function_eV": 4.14}, "other_runs": "Those of the lone adatom, the clean slab and the other references are in this pair's record of two atoms, and each smaller cluster's in its own.", "notes_on_the_results": {"doubts": ["The program questioned the state or energy of the free atom in PBEsol (fractionally_occupied_shell)."]}, "run_times": ["search for a cluster's structures on the learned potential PET-MAD-S v1.6.0 (67 atoms): 399 s on 8 vCPUs (AMD EPYC).", "search for a cluster's structures on the learned potential PET-OMat-S v1.0.0 (67 atoms): 158 s on 8 vCPUs (Intel Xeon).", "r²SCAN+rVV10 points of a first look at a cluster (first steps chosen on PET-MAD-S v1.6.0, corrected to them), in our DFT code (67 atoms): 16 s on one H100.", "r²SCAN+rVV10 points of a first look at a cluster (first steps chosen on PET-OMat-S v1.0.0, corrected to them), in our DFT code (67 atoms): 15 s on one H100.", "r²SCAN+rVV10 points that relax a cluster, with the search for lower states (first steps chosen on PET-MAD-S v1.6.0, corrected to them), in our DFT code (67 atoms): 30 s on one H100.", "RPBE points that relax a cluster, with the search for lower states (first steps chosen on PET-MAD-S v1.6.0, corrected to them), in our DFT code (67 atoms): 24 s on one H100.", "PBEsol points that relax a cluster, with the search for lower states (first steps chosen on PET-MAD-S v1.6.0, corrected to them), in our DFT code (67 atoms): 27 s on one H100.", "r²SCAN+rVV10 single points of a cluster lifted off its slab, with the search for lower states, in our DFT code (3 atoms): 15 s on one H100."]}